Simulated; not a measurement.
{"material": "P4/mmm Ba₂Nb₅O₉(001) on P6₃/m Si₃N₄(10-10)", "family": "metals on semiconductors and insulators", "design": {"substrate": "Si3N4", "film": "Ba2Nb5O9", "fit": 1}, "method": "One abrupt interface between two stoichiometric slabs in vacuum, at 0 K, with the film strained to the substrate. Indices are on the axes of each space group's standard setting. Each crystal was relaxed beforehand in r²SCAN+rVV10 in VASP. The learned potential PET-MAD ranked its faces and endings, and with D3 chose the arrangement, and but for magnetic metals and some other magnets set the film's thinning and inner displacements and each slab's far face, which DFT holds as they are. r²SCAN+rVV10 in our DFT code (PAW, 480 eV, dipole correction) relaxed up to 6 Å on each side of the interface, and the same atoms of each slab alone, for up to three pairs of endings. The values are those of the pair with the highest work of separation less the cost of its two cuts, which is the potential's less what the bare slabs gain in DFT. Band edges are those of the unstrained bulk crystals in HSE06, plus any spin–orbit shift from r²SCAN in VASP, lined up by the atoms' potentials in each slab's middle, and followed to the interface along any field there.", "check_against_measurements": {"summary": "The barriers were compared with published measurements on 249 pairs, whatever face was measured and with a pair's two barriers related by its measured gap, and were 0.45 eV off for electrons and 0.53 for holes (root mean square), with the largest misses on wide gaps. Their differences between two substrates under one metal beat predicting none, though for electrons only narrowly without the gaps of over 5 eV, but those between two metals on one substrate didn't: they were 0.44 eV off against 0.38, though 70% of those measured at 0.2 eV or more had the right sign. The works were compared with those of 62 pairs, mostly from liquid drops on ceramics or glass and then raised by 28% (the median by which the solid metals' calculated surface energies exceed their liquids' measured surface tensions), and were 0.76 J/m² too high on average, most of all on nitrides, SiC and diamond, and their differences were worse than predicting none (1.04 against 0.54 J/m²). The dipole is unchecked. Where two metals' barriers were calculated to differ by 0.65 eV or more, the measured difference was typically a third of that, so a ranking of metals is the calculation's, and may not hold in real contacts. The 25 electron barriers that were calculated at 0.6 eV or less, with 1.5 eV or more for holes, were 0.5 eV too low on average. About a fifth of the library was added after this comparison: most of its magnets, ordered alloys and semimetals, every crystal of over 24 atoms, and those with Pr, Nd or a noble gas. Eleven electron barriers with those metals, seven of them Cr's, were then 0.77 eV off, or 0.43 without Cr on BN, which was 2.2 eV too low. Three more were stopped unfinished.", "properties": {"electron barrier": {"bar": "missed, with an error in a change of substrate of 0.63 eV, against a bar of 0.40 and 1.31 for predicting no change", "least_change_taken_as_resolved": "0.65 eV"}, "hole barrier": {"bar": "missed, with an error in a change of substrate of 0.80 eV, against a bar of 0.40 and 1.71 for predicting no change", "least_change_taken_as_resolved": "0.8 eV"}}, "failed": {"a barrier's change between two metals on one substrate": "an error of 0.44 eV, against a bar of 0.40 and 0.38 for predicting no change", "work of separation": "an error in a change of 1.04 J/m², against a bar of 0.45 and 0.54 for predicting no change"}}, "known_limit": "Against measurements of liquid metals on crystals with a gap, this method's works of separation did worse than predicting no change. They are those of ideal, clean faces, and can be many times the measured ones, above all on diamond, SiC and nitrides.", "warnings": ["Nothing tests how far the two crystals would react in time, or whether this interface could be grown. Other faces, endings or oxygen contents can give very different values."], "caution": "Some of these results are doubtful; see the notes after them.", "substrate": {"formula": "Si3N4", "space_group": "P6_3/m", "lattice_lengths_A": [7.597, 7.597, 2.903], "face": "(10-10)", "cells_in_the_ending": 1, "outer_planes_before_relaxing": "Si, N₃ at 0.6 Å, Si at 1.1 Å, Si at 1.5 Å", "on_the_relaxed_bare_face": "each element's outermost atom lies at a depth of 0.0 Å for N and 0.1 Å for Si", "hse06_gap_eV": 5.79, "r2scan_rvv10_gap_without_spin_orbit_coupling_eV": 4.97, "spin_orbit_coupling_included": false, "bare_ionisation_energy_eV": 7.54, "bare_electron_affinity_eV": 1.75}, "film": {"formula": "Ba2Nb5O9", "space_group": "P4/mmm", "lattice_lengths_A": [4.168, 4.168, 12.203], "face": "(001)", "cells_in_the_ending": 1, "outer_planes_before_relaxing": "NbO₂, Nb₂O at 2.1 Å", "on_the_relaxed_bare_face": "each element's outermost atom lies at a depth of 0.0 Å for O, 0.1 Å for Nb and 6.0 Å for Ba", "note": "The lattice lengths are the unstrained crystal's, and the bare levels the strained film's.", "bare_work_function_eV": 3.17}, "fit": "5 cells of Ba₂Nb₅O₉(001) on 4 of Si₃N₄(10-10), with [110] along [0001], in 88.2 Å² and 248 atoms; the film is strained by +3.1% and −1.5% in the plane and −0.4% along its normal", "values": {"electron_barrier_eV": 3.54, "hole_barrier_eV": 2.25, "work_of_separation_J_per_m2": 2.0, "shortest_distance_across_A": 1.68, "interface_dipole_eV": -2.11}, "standard_errors": {}, "definitions": {"electron_barrier_eV": "The substrate's conduction edge less the Fermi level.", "hole_barrier_eV": "The Fermi level less the substrate's valence edge.", "work_of_separation_J_per_m2": "The energy to part the interface into two relaxed slabs, with the film still strained.", "shortest_distance_across_A": "The shortest distance between an atom of the substrate and one of the film.", "interface_dipole_eV": "How far joining raises the film's levels against the substrate's, from where a common vacuum level puts them."}, "search": ["the learned potential PET-MAD, with D3's dispersion, relaxed 32 placings of 2 pairs of endings, and has a work of separation of 2.17 J/m² for this one", "Si₃N₄ ends, before relaxing and in one cell of its face, in Si, N₃ at 0.6 Å, Si at 1.1 Å, Si at 1.5 Å", "Ba₂Nb₅O₉ ends, before relaxing and in one cell of its face, in NbO₂, Nb₂O at 2.1 Å"], "other_endings": ["in the same DFT with Ba₂Nb₅O₉ ending in BaO, NbO₂ at 2.1 Å, which ranks 0.63 J/m² behind: electron barrier 3.96 eV, hole barrier 1.83 eV, dipole −3.85 eV and work of separation 1.36 J/m², with a bare work function of 1.86 eV for Ba₂Nb₅O₉ and Ba–N nearest across (its joined cell's furthest atom, of Si, moved 1.07 Å; less sure, for a field in a slab and states deep in a bare slab's gap)"], "bonding": "shortest distance across 1.68 Å (O–Si, the film's atom first); contacts within 1.17 times their covalent radii and 0.7 Å of both atoms' shortest: O–Si 4.5 per nm² at 1.68–1.71 Å, Nb–N 5.7 per nm² at 2.09–2.50 Å, Nb–Si 1.1 per nm² at 2.97 Å", "structure": {"cell_A": [[-5.805, 0.0, 0.0], [-2.903, -15.194, 0.0], [0.0, 0.0, 43.2]], "symbols": "Si N N N Si Si N N Si Si N N N Si Si N N N Si Si N N Si Si N N N Si Si N N N Si Si N N Si Si N N N Si Si N N N Si Si N N Si Si N N N Si Si N N N Si Si N N Si Si N N N Si Si N N N Si Si N N Si Si N N N Si Si N N N Si Si N N Si Si N N N Si Si N N N Si Si N N Si Si N N N Si Si N N N Si Si N N Si Si N N N Si Si N N N Si Si N N Si Si N N N Si Si N N N Si Si N N Si Si N N N Si Si N N N Si Si N N Si Si N N N Si Ba O Nb O O O Ba O O Nb Nb Nb O Nb O O Ba O Nb O O O Ba O O Nb Nb Nb O Nb O O Ba O Nb O O O Ba O O Nb Nb Nb O Nb O O Ba O Nb O O O Ba O O Nb Nb Nb O Nb O O Ba O Nb O O O Ba O O Nb Nb Nb O Nb O O", "substrate_atoms": 168, "positions_from_the_learned_potential_A": [[-5.08, -0.23, 6.74], [-3.63, -3.8, 6.56], [-3.63, -1.03, 6.68], [-5.08, -6.21, 6.86], [-3.63, -5.27, 7.27], [-3.63, -2.59, 7.64], [-5.08, -2.32, 8.59], [-3.63, -5.25, 9.02], [-5.08, -5.19, 9.97], [-5.08, -2.2, 10.33], [-3.63, -1.36, 10.77], [-5.08, -6.58, 10.99], [-5.08, -3.79, 10.99], [-3.63, -7.38, 11.48], [-5.08, -4.01, 12.71], [-3.63, -0.0, 13.19], [-3.63, -4.82, 13.21], [-5.08, -2.43, 13.41], [-3.63, -1.59, 13.86], [-3.63, -6.22, 14.24], [-5.08, -6.19, 15.18], [-3.63, -1.41, 15.59], [-5.08, -1.38, 16.54], [-5.08, -6.0, 16.91], [-3.63, -5.17, 17.36], [-5.08, -2.78, 17.56], [-5.08, -7.6, 17.58], [-3.63, -3.58, 18.06], [-5.08, -0.22, 19.29], [-3.63, -3.81, 19.75], [-3.64, -1.02, 19.77], [-5.08, -6.23, 20.0], [-3.62, -5.4, 20.41], [-3.64, -2.43, 20.76], [-5.08, -2.44, 21.73], [-3.62, -5.18, 22.12], [-5.08, -5.08, 22.99], [-5.08, -2.3, 23.45], [-3.63, -1.4, 23.8], [-5.08, -6.42, 24.15], [-5.08, -3.86, 24.17], [-3.61, -7.27, 24.53], [-2.18, -0.23, 6.74], [-6.53, -3.8, 6.56], [-0.73, -1.03, 6.68], [-2.18, -6.21, 6.86], [-6.53, -5.27, 7.27], [-0.73, -2.59, 7.64], [-2.18, -2.32, 8.59], [-6.53, -5.25, 9.02], [-2.18, -5.19, 9.97], [-2.18, -2.2, 10.33], [-0.73, -1.36, 10.77], [-2.18, -6.58, 10.99], [-2.18, -3.79, 10.99], [-6.53, -7.38, 11.48], [-2.18, -4.01, 12.71], [-0.73, -0.0, 13.19], [-6.53, -4.82, 13.21], [-2.18, -2.43, 13.41], [-0.73, -1.59, 13.86], [-6.53, -6.22, 14.24], [-2.18, -6.19, 15.18], [-0.73, -1.41, 15.59], [-2.18, -1.38, 16.54], [-2.18, -6.0, 16.91], [-6.53, -5.17, 17.36], [-2.18, -2.78, 17.56], [-2.18, -7.6, 17.58], [-0.73, -3.58, 18.06], [-2.18, -0.22, 19.29], [-6.52, -3.81, 19.75], [-0.72, -1.02, 19.77], [-2.18, -6.23, 19.98], [-6.53, -5.4, 20.41], [-0.71, -2.43, 20.76], [-2.18, -2.37, 21.64], [-6.54, -5.18, 22.12], [-2.18, -5.02, 23.11], [-2.17, -2.25, 23.32], [-0.72, -1.39, 23.79], [-2.18, -6.52, 24.0], [-2.17, -3.69, 24.11], [-6.55, -7.27, 24.53], [-5.08, -7.83, 6.74], [-3.63, -11.4, 6.56], [-3.63, -8.63, 6.68], [-5.08, -13.8, 6.86], [-3.63, -12.86, 7.27], [-3.63, -10.19, 7.64], [-5.08, -9.92, 8.59], [-3.63, -12.85, 9.02], [-5.08, -12.78, 9.97], [-5.08, -9.79, 10.33], [-3.63, -8.96, 10.77], [-5.08, -14.18, 10.99], [-5.08, -11.39, 10.99], [-3.63, -14.98, 11.48], [-5.08, -11.61, 12.71], [-3.63, -7.6, 13.19], [-3.63, -12.42, 13.21], [-5.08, -10.03, 13.41], [-3.63, -9.19, 13.86], [-3.63, -13.82, 14.24], [-5.08, -13.79, 15.18], [-3.63, -9.0, 15.59], [-5.08, -8.97, 16.54], [-5.08, -13.6, 16.91], [-3.63, -12.77, 17.36], [-5.08, -10.37, 17.56], [-5.08, -15.19, 17.58], [-3.63, -11.18, 18.06], [-5.08, -7.81, 19.29], [-3.63, -11.4, 19.81], [-3.63, -8.62, 19.79], [-5.08, -13.84, 20.05], [-3.63, -13.0, 20.51], [-3.63, -10.0, 20.83], [-5.08, -9.96, 21.81], [-3.62, -12.88, 22.27], [-5.08, -12.78, 23.21], [-5.08, -9.79, 23.54], [-3.63, -8.89, 23.99], [-5.08, -14.21, 24.26], [-5.08, -11.37, 24.27], [-3.66, -15.11, 24.6], [-2.18, -7.83, 6.74], [-6.53, -11.4, 6.56], [-6.53, -8.63, 6.68], [-7.98, -13.8, 6.86], [-6.53, -12.86, 7.27], [-6.53, -10.19, 7.64], [-2.18, -9.92, 8.59], [-6.53, -12.85, 9.02], [-7.98, -12.78, 9.97], [-2.18, -9.79, 10.33], [-6.53, -8.96, 10.77], [-7.98, -14.18, 10.99], [-2.18, -11.39, 10.99], [-6.53, -14.98, 11.48], [-7.98, -11.61, 12.71], [-6.53, -7.6, 13.19], [-6.53, -12.42, 13.21], [-2.18, -10.03, 13.41], [-6.53, -9.19, 13.86], [-6.53, -13.82, 14.24], [-7.98, -13.79, 15.18], [-6.53, -9.0, 15.59], [-2.18, -8.97, 16.54], [-7.98, -13.6, 16.91], [-6.53, -12.77, 17.36], [-2.18, -10.37, 17.56], [-7.98, -15.19, 17.58], [-6.53, -11.18, 18.06], [-2.18, -7.81, 19.29], [-6.53, -11.4, 19.81], [-6.53, -8.62, 19.79], [-7.98, -13.84, 20.04], [-6.53, -13.0, 20.51], [-6.53, -10.0, 20.83], [-2.18, -9.9, 21.76], [-6.53, -12.88, 22.27], [-7.98, -12.68, 23.26], [-2.18, -9.85, 23.5], [-6.53, -8.9, 23.99], [-7.98, -14.19, 24.39], [-2.18, -11.33, 24.19], [-6.5, -15.11, 24.6], [-5.07, -8.31, 36.49], [-2.18, -8.33, 36.64], [-2.17, -8.32, 34.67], [-6.53, -6.8, 34.69], [-6.53, -9.84, 34.69], [-2.18, -8.32, 32.7], [-5.07, -8.31, 32.55], [-6.53, -6.77, 30.55], [-6.52, -9.81, 30.76], [-2.17, -8.28, 30.52], [-6.59, -6.9, 28.42], [-6.57, -9.81, 28.67], [-5.08, -8.34, 28.56], [-2.17, -8.7, 26.62], [-6.52, -7.09, 26.2], [-6.48, -10.02, 26.63], [-7.97, -11.35, 36.49], [-5.08, -11.37, 36.64], [-5.08, -11.36, 34.67], [-3.63, -9.84, 34.69], [-3.62, -12.88, 34.69], [-5.08, -11.36, 32.7], [-2.17, -11.35, 32.55], [-3.64, -9.81, 30.76], [-3.63, -12.89, 30.78], [-5.08, -11.36, 30.62], [-3.58, -9.81, 28.66], [-3.6, -12.89, 28.69], [-2.18, -11.36, 28.77], [-5.08, -11.42, 26.28], [-3.67, -10.02, 26.62], [-3.66, -12.79, 26.61], [-5.07, -2.24, 36.49], [-2.18, -2.25, 36.64], [-2.17, -2.24, 34.67], [-0.72, -0.72, 34.69], [-0.72, -3.76, 34.69], [-2.18, -2.24, 32.7], [-5.07, -2.23, 32.55], [-0.72, -0.75, 30.57], [-0.72, -3.77, 30.63], [-2.17, -2.25, 30.47], [-0.75, -0.73, 28.45], [-0.78, -3.71, 28.51], [-5.08, -2.23, 28.46], [-2.17, -2.42, 26.37], [-0.75, -0.44, 26.22], [-6.5, -3.74, 26.43], [-5.07, -14.39, 36.49], [-7.99, -14.4, 36.64], [-7.98, -14.4, 34.67], [-6.53, -12.88, 34.69], [-3.62, -0.72, 34.69], [-7.98, -14.4, 32.7], [-5.07, -14.39, 32.55], [-6.52, -12.9, 30.78], [-3.63, -0.75, 30.57], [-7.98, -14.41, 30.54], [-6.55, -12.89, 28.69], [-3.59, -0.74, 28.45], [-5.08, -14.4, 28.61], [-7.98, -14.1, 26.72], [-6.49, -12.79, 26.61], [-3.6, -0.44, 26.22], [-2.17, -5.27, 36.49], [-5.08, -5.29, 36.64], [-5.08, -5.28, 34.67], [-3.63, -3.76, 34.69], [-3.62, -6.8, 34.69], [-5.08, -5.28, 32.7], [-2.17, -5.27, 32.55], [-3.63, -3.77, 30.63], [-3.63, -6.77, 30.55], [-5.08, -5.29, 30.47], [-3.57, -3.71, 28.5], [-3.56, -6.9, 28.41], [-2.18, -5.32, 28.37], [-5.08, -4.94, 25.94], [-3.66, -3.74, 26.43], [-3.64, -7.09, 26.19]], "relaxed_positions_A": [[-5.08, -0.23, 6.74], [-3.63, -3.8, 6.56], [-3.63, -1.03, 6.68], [-5.08, -6.21, 6.86], [-3.63, -5.27, 7.27], [-3.63, -2.59, 7.64], [-5.08, -2.32, 8.59], [-3.63, -5.25, 9.02], [-5.08, -5.19, 9.97], [-5.08, -2.2, 10.33], [-3.63, -1.36, 10.77], [-5.08, -6.58, 10.99], [-5.08, -3.79, 10.99], [-3.63, -7.38, 11.48], [-5.08, -4.01, 12.71], [-3.63, 0.0, 13.19], [-3.63, -4.82, 13.21], [-5.08, -2.43, 13.41], [-3.63, -1.59, 13.86], [-3.63, -6.22, 14.24], [-5.08, -6.19, 15.18], [-3.63, -1.41, 15.59], [-5.08, -1.38, 16.54], [-5.08, -6.0, 16.91], [-3.63, -5.17, 17.36], [-5.08, -2.78, 17.56], [-5.08, -7.6, 17.58], [-3.63, -3.58, 18.06], [-5.08, -0.22, 19.29], [-3.63, -3.82, 19.75], [-3.64, -1.02, 19.77], [-5.08, -6.24, 20.01], [-3.62, -5.4, 20.42], [-3.64, -2.43, 20.76], [-5.08, -2.44, 21.73], [-3.61, -5.19, 22.14], [-5.08, -5.08, 23.02], [-5.08, -2.3, 23.46], [-3.63, -1.4, 23.79], [-5.08, -6.43, 24.19], [-5.08, -3.85, 24.17], [-3.6, -7.27, 24.55], [-2.18, -0.23, 6.74], [-6.53, -3.8, 6.56], [-0.73, -1.03, 6.68], [-2.18, -6.21, 6.86], [-6.53, -5.27, 7.27], [-0.73, -2.59, 7.64], [-2.18, -2.32, 8.59], [-6.53, -5.25, 9.02], [-2.18, -5.19, 9.97], [-2.18, -2.2, 10.33], [-0.73, -1.36, 10.77], [-2.18, -6.58, 10.99], [-2.18, -3.79, 10.99], [-6.53, -7.38, 11.48], [-2.18, -4.01, 12.71], [-0.73, 0.0, 13.19], [-6.53, -4.82, 13.21], [-2.18, -2.43, 13.41], [-0.73, -1.59, 13.86], [-6.53, -6.22, 14.24], [-2.18, -6.19, 15.18], [-0.73, -1.41, 15.59], [-2.18, -1.38, 16.54], [-2.18, -6.0, 16.91], [-6.53, -5.17, 17.36], [-2.18, -2.78, 17.56], [-2.18, -7.6, 17.58], [-0.73, -3.58, 18.06], [-2.18, -0.22, 19.29], [-6.53, -3.82, 19.75], [-0.72, -1.02, 19.77], [-2.18, -6.24, 19.99], [-6.54, -5.4, 20.42], [-0.71, -2.43, 20.76], [-2.18, -2.37, 21.64], [-6.54, -5.19, 22.14], [-2.18, -5.01, 23.13], [-2.18, -2.25, 23.33], [-0.72, -1.4, 23.8], [-2.18, -6.5, 24.03], [-2.17, -3.69, 24.15], [-6.55, -7.27, 24.55], [-5.08, -7.83, 6.74], [-3.63, -11.4, 6.56], [-3.63, -8.63, 6.68], [-5.08, -13.8, 6.86], [-3.63, -12.86, 7.27], [-3.63, -10.19, 7.64], [-5.08, -9.92, 8.59], [-3.63, -12.85, 9.02], [-5.08, -12.78, 9.97], [-5.08, -9.79, 10.33], [-3.63, -8.96, 10.77], [-5.08, -14.18, 10.99], [-5.08, -11.39, 10.99], [-3.63, -14.98, 11.48], [-5.08, -11.61, 12.71], [-3.63, -7.6, 13.19], [-3.63, -12.42, 13.21], [-5.08, -10.03, 13.41], [-3.63, -9.19, 13.86], [-3.63, -13.82, 14.24], [-5.08, -13.79, 15.18], [-3.63, -9.0, 15.59], [-5.08, -8.97, 16.54], [-5.08, -13.6, 16.91], [-3.63, -12.77, 17.36], [-5.08, -10.37, 17.56], [-5.08, -15.19, 17.58], [-3.63, -11.18, 18.06], [-5.08, -7.81, 19.29], [-3.63, -11.41, 19.81], [-3.63, -8.61, 19.8], [-5.08, -13.85, 20.05], [-3.63, -13.0, 20.52], [-3.63, -10.0, 20.84], [-5.08, -9.95, 21.82], [-3.63, -12.89, 22.27], [-5.08, -12.75, 23.23], [-5.08, -9.8, 23.57], [-3.62, -8.89, 24.01], [-5.08, -14.21, 24.26], [-5.08, -11.37, 24.28], [-3.66, -15.11, 24.59], [-2.18, -7.83, 6.74], [-6.53, -11.4, 6.56], [-6.53, -8.63, 6.68], [-7.98, -13.8, 6.86], [-6.53, -12.86, 7.27], [-6.53, -10.19, 7.64], [-2.18, -9.92, 8.59], [-6.53, -12.85, 9.02], [-7.98, -12.78, 9.97], [-2.18, -9.79, 10.33], [-6.53, -8.96, 10.77], [-7.98, -14.18, 10.99], [-2.18, -11.39, 10.99], [-6.53, -14.98, 11.48], [-7.98, -11.61, 12.71], [-6.53, -7.6, 13.19], [-6.53, -12.42, 13.21], [-2.18, -10.03, 13.41], [-6.53, -9.19, 13.86], [-6.53, -13.82, 14.24], [-7.98, -13.79, 15.18], [-6.53, -9.0, 15.59], [-2.18, -8.97, 16.54], [-7.98, -13.6, 16.91], [-6.53, -12.77, 17.36], [-2.18, -10.37, 17.56], [-7.98, -15.19, 17.58], [-6.53, -11.18, 18.06], [-2.18, -7.81, 19.29], [-6.52, -11.41, 19.81], [-6.53, -8.61, 19.8], [-7.98, -13.84, 20.06], [-6.53, -13.01, 20.52], [-6.53, -10.0, 20.83], [-2.18, -9.89, 21.76], [-6.53, -12.89, 22.27], [-7.98, -12.67, 23.25], [-2.18, -9.85, 23.51], [-6.54, -8.9, 24.01], [-7.98, -14.19, 24.37], [-2.18, -11.33, 24.2], [-6.5, -15.11, 24.59], [-5.07, -8.32, 36.45], [-2.18, -8.33, 36.6], [-2.18, -8.32, 34.64], [-6.53, -6.8, 34.65], [-6.53, -9.84, 34.65], [-2.18, -8.33, 32.67], [-5.08, -8.32, 32.52], [-6.54, -6.78, 30.53], [-6.53, -9.8, 30.74], [-2.18, -8.28, 30.51], [-6.54, -6.84, 28.41], [-6.54, -9.84, 28.66], [-5.08, -8.33, 28.53], [-2.18, -8.72, 26.59], [-6.54, -7.07, 26.22], [-6.47, -9.99, 26.61], [-7.98, -11.36, 36.45], [-5.09, -11.37, 36.6], [-5.08, -11.36, 34.64], [-3.63, -9.84, 34.65], [-3.63, -12.88, 34.65], [-5.08, -11.36, 32.67], [-2.17, -11.35, 32.52], [-3.63, -9.81, 30.74], [-3.63, -12.9, 30.75], [-5.08, -11.35, 30.59], [-3.62, -9.83, 28.65], [-3.63, -12.88, 28.67], [-2.18, -11.36, 28.7], [-5.08, -11.42, 26.37], [-3.69, -9.99, 26.61], [-3.66, -12.8, 26.6], [-5.07, -2.24, 36.45], [-2.18, -2.25, 36.6], [-2.18, -2.24, 34.64], [-0.73, -0.73, 34.65], [-0.72, -3.76, 34.65], [-2.18, -2.25, 32.67], [-5.08, -2.24, 32.52], [-0.72, -0.75, 30.55], [-0.73, -3.77, 30.6], [-2.18, -2.25, 30.46], [-0.74, -0.73, 28.43], [-0.74, -3.77, 28.5], [-5.08, -2.23, 28.42], [-2.18, -2.41, 26.3], [-0.74, -0.46, 26.21], [-6.51, -3.7, 26.42], [-5.07, -14.39, 36.45], [-7.99, -14.41, 36.6], [-7.98, -14.4, 34.64], [-6.53, -12.88, 34.65], [-3.63, -0.72, 34.65], [-7.99, -14.4, 32.67], [-5.08, -14.39, 32.52], [-6.53, -12.9, 30.75], [-3.64, -0.75, 30.55], [-7.98, -14.42, 30.51], [-6.53, -12.88, 28.67], [-3.61, -0.73, 28.43], [-5.08, -14.4, 28.57], [-7.98, -14.1, 26.7], [-6.5, -12.8, 26.6], [-3.61, -0.46, 26.21], [-2.17, -5.28, 36.45], [-5.09, -5.29, 36.6], [-5.08, -5.28, 34.64], [-3.63, -3.77, 34.65], [-3.63, -6.8, 34.65], [-5.08, -5.29, 32.67], [-2.17, -5.28, 32.52], [-3.63, -3.77, 30.6], [-3.62, -6.78, 30.53], [-5.08, -5.29, 30.44], [-3.62, -3.76, 28.49], [-3.62, -6.85, 28.41], [-2.18, -5.31, 28.36], [-5.08, -4.92, 26.02], [-3.66, -3.7, 26.42], [-3.62, -7.08, 26.22]], "largest_force_eV_per_A": 0.437}, "notes_on_the_results": {"warnings": ["The slab of Si₃N₄ carries a field, by which its levels are put 0.13 eV higher at the interface than in its middle. The values are less sure for that.", "Alone, the slab of Si₃N₄ has states deep in its gap, as a face that isn't fully reconstructed does. Its bare levels, the dipole and the work may therefore be far from a real surface's, and so may the line-up where the crystals hardly bond.", "Relaxation hadn't settled in the joined cell (0.44 eV/Å)."]}, "run_times": ["structure search with the learned potential PET-MAD and D3 (248 atoms): 968 s on 16 vCPUs (AMD EPYC).", "r²SCAN+rVV10 potentials and edges of a bulk crystal in our DFT code (14 atoms): 7 s on 16 vCPUs (AMD EPYC).", "HSE06 band edges of a bulk crystal in our DFT code (14 atoms): 12 s on 16 vCPUs (AMD EPYC).", "r²SCAN+rVV10 relaxation of a slab in our DFT code, 5 runs (80 to 248 atoms): 788 to 9,454 s each on 16 vCPUs (Intel Xeon).", "r²SCAN+rVV10 single point of a slab in our DFT code, 3 runs (80 to 248 atoms): 308 to 6,517 s each on 16 vCPUs (Intel Xeon).", "r²SCAN+rVV10 relaxation of a slab in our DFT code, 2 runs (168 to 248 atoms): 358 to 1,738 s each on 16 vCPUs (Intel Xeon).", "r²SCAN+rVV10 single point of a slab in our DFT code, 2 runs (168 to 248 atoms): 119 to 419 s each on 16 vCPUs (Intel Xeon)."]}